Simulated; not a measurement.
{"property": "local vibrational modes of a defect", "host": "orthorhombic Si₂N₂O", "formula": "Si2N2O", "defect": "B on a site of Si paired with O on a site of N", "symbol": "B_Si–O_N", "charge": "0", "space_group_of_the_host": "Cmc2_1", "series": ["Local modes of B on a site of Si paired with another defect, in orthorhombic Si₂N₂O", "Local modes of B_Si–O_N in orthorhombic Si₂N₂O, by charge", "Local modes of B_Si–O_N(0) across hosts"], "method": "Every value is calculated by DFT, and not measured, in the plane-wave PAW program VASP 6.6.1, and is in the meta-GGA r²SCAN unless it's under another method's name. The cell has 80 sites, on the lattice of r²SCAN in our DFT code, with one mean-value k-point, a cutoff of 500 eV and the PAW files B_GW, N_GW_new, O_GW_new and Si. Each run began with a rough one in PBEsol. The form and spin that it starts from were the lowest at this charge in HSE06, in a search of many sites, shapes and spins in our DFT code, on an earlier build, in which this charge is stable for some Fermi levels. That leaves out states whose carrier spreads into the host's bands. Such a search misses a lower form in about 4% of cases. r²SCAN relaxed that start, and moved each light atom (B#2 and O#1) by ±0.02 Å along three axes. The other force constants began as the perfect supercell's in r²SCAN, with guessed springs for new bonds. Those that a local mode needs were then calculated, by further moves along it, until at least 95% of it lay along calculated moves. That analysis is by our own code. To compare methods, the screened hybrid HSE06 and the GGAs PBEsol and RPBE were each set to relax the defect in that cell, and to move it there along the highest of those modes, up to three (only the highest of a degenerate set), allowing for a small change in their shape. All keep that one lattice. Each method's own would change its values. There is no dispersion term, spin–orbit coupling, temperature or zero-point expansion of the lattice.", "lab_check": "For modes of heavier atoms, r²SCAN passed a check against 45 measured lines in semiconductors, with none in an oxide. It found no mode for one. Its harmonic values of the rest were 2.0% off on average and 9% at worst, and its changes between defects in one host were 8% off, with the right sign in 269 of the 270 that were over 3%. HSE06 was about 2% off, and PBEsol and RPBE 3 to 4% too low. Over both H and heavier atoms, 45 isotope shifts were 4.6% off. Most of the measured lines were read in abstracts, reviews and tables, and no mode in a gap of the host's bands was among them.", "known_error": "In 95 defects in oxides, nitrides and other crystals with wide gaps, a cell of about twice this size changed local modes by 0.5% on average and 2.6% at most, but for one that relaxed otherwise. A 2×2×2 k-mesh changed those of about 120 defects by 0.2% on average and 3% at most. Harder PAW files at 950 eV changed 115 defects' modes by 0.5% on average and 7% at most. Moving every atom changed three defects' by at most 0.2%. A mode near a band's edge can count as local in one cell and not in another, and one can be missed if it's weakly localised, above all in a gap, or if it lies mostly on a displaced neighbour. Under 1,000 cm⁻¹ HSE06's values, which come from its forces, are now and then rough. ", "definitions": "A local mode here lies outside the perfect crystal's phonon bands (over 1% above their top, or in a gap and 2.5% clear of them), and has at least 30% of its kinetic energy on the light atoms and their neighbours. The defect's other atoms may have modes of their own, which are given apart, and only where they were calculated and lie over 2% above the bands. The point group is that of the atoms within about 3 Å of the defect, to 0.05 Å. Modes that it makes degenerate are given as one, at their mean, since the cell's shape and its k-points can split them, and can lower the point group too. Wavenumbers are harmonic unless they're called anharmonic, and are for each element's commonest isotope. Whether a mode shows in infrared absorption or Raman scattering isn't calculated. A light atom's force constants and own wavenumbers are with every other atom held, along its three principal axes, and aren't lines of a spectrum. Its quartiles are those of the wavenumbers among which its kinetic energy along that axis is shared once all atoms move. Inside the host's bands these are rough, since they rest mostly on the perfect crystal's force constants, and are no sharp lines. A small v is a vacancy.", "structure_in_r²SCAN": {"shape": "One O lies on a 3-fold site of N, with 2 Si at 1.64 to 1.65 Å. One B lies 0.53 Å from a 4-fold site of Si, with 1 O at 1.38 Å and 2 N at 1.48 to 1.50 Å. Those two atoms are 2.45 Å apart.", "point_group": "C1", "atoms_Å": {"O#1": "0.000 0.000 0.000", "B#2": "1.288 -1.801 -1.053", "O#3": "2.475 -1.207 -0.661", "N#4": "0.696 -2.847 -0.197", "N#5": "0.752 -1.606 -2.441", "Si#6": "-0.273 -0.244 1.597", "Si#7": "-0.265 1.407 -0.820", "Si#8": "-0.278 -4.119 -0.876", "Si#9": "4.093 -1.403 -0.863"}, "largest_force_left_eV/Å": 0.004}, "electrons_in_r²SCAN": {"net_spin_μB": 0, "least_gap_within_one_spin_at_the_k_point_eV": 6.13, "energies_of_other_net_spins_above_it_unrelaxed_eV": {"2 μB": 5.91}}, "top_of_the_host's_phonon_bands_in_r²SCAN": "1209 cm⁻¹, from the force constants of a perfect cell of 160 sites. Those lack the long-range field of the longest longitudinal optical waves, which may lie higher, or in a gap. Without that field a gap among the optical bands can also close, and a mode in it then isn't listed.", "local_modes": [{"r²SCAN_wavenumber_cm⁻¹": 1235, "degeneracy": 1, "lies": "2% above the host's phonon bands, but so near them that the longest longitudinal optical waves, which the cell lacks, may reach it", "motion": "It mainly stretches O#3–B#2.", "shares_of_its_kinetic_energy": {"B#2": 0.45, "O#3": 0.26, "N#4": 0.02}, "moves_for_a_longest_of_1": {"B#2": "-0.83 -0.51 -0.22", "O#3": "0.59 0.19 0.11", "N#4": "0.13 0.14 0.00", "N#5": "0.05 0.04 0.03", "Si#8": "0.06 0.02 -0.01"}, "changes_of_bonds_with_those_moves": {"B#2–O#3": 1.62, "B#2–N#4": -0.72, "B#2–N#5": -0.48}, "isotopes_in_r²SCAN": [{"change": "¹⁰B in place of ¹¹B at B#2", "wavenumber_cm⁻¹": 1265, "shift_cm⁻¹": 29.6}, {"change": "¹⁸O in place of ¹⁶O at O#3", "no_value": "It then mixes with other modes, or no longer counts as local."}], "by_method_cm⁻¹": {"r²SCAN": 1235, "HSE06": 1259, "PBEsol": 1231, "RPBE": 1210}, "methods'_range_as_%_of_their_mean": 3.9}, {"r²SCAN_wavenumber_cm⁻¹": 810, "degeneracy": 1, "lies": "in the gap between the host's phonon bands, from 768 to 890 cm⁻¹, but so near them that the longest longitudinal optical waves, which the cell lacks, may reach it", "shares_of_its_kinetic_energy": {"Si#9": 0.23, "O#3": 0.2, "N#4": 0.11, "B#2": 0.11, "Si#8": 0.09, "N#5": 0.08}, "moves_for_a_longest_of_1": {"O#1": "0.07 -0.04 0.01", "B#2": "-0.71 -0.50 -0.12", "O#3": "-0.92 0.33 0.20", "N#4": "-0.39 -0.71 0.03", "N#5": "0.02 -0.14 -0.67", "Si#6": "0.00 -0.04 0.05", "Si#7": "-0.01 0.04 -0.04", "Si#8": "0.33 0.39 0.05", "Si#9": "0.81 -0.08 -0.09"}, "changes_of_bonds_with_those_moves": {"B#2–O#3": 0.27, "B#2–N#4": 0.11, "B#2–N#5": 0.29, "O#1–Si#7": 0.11}, "isotopes_in_r²SCAN": [{"change": "¹⁰B in place of ¹¹B at B#2", "wavenumber_cm⁻¹": 814, "shift_cm⁻¹": 3.8}], "by_method_cm⁻¹": {"r²SCAN": 810, "HSE06": 814, "PBEsol": 802, "RPBE": 799}, "methods'_range_as_%_of_their_mean": 2.0}], "light_atoms_in_r²SCAN": [{"atom": "B#2", "neighbours_Å": {"O#3": 1.384, "N#4": 1.476, "N#5": 1.501}, "principal_axes": [{"axis": "0.82 0.49 0.28", "force_constant_eV/Å²": 42.4, "own_wavenumber_cm⁻¹": 1024, "quartiles_cm⁻¹": [810, 1120, 1240]}, {"axis": "-0.03 -0.46 0.89", "force_constant_eV/Å²": 34.5, "own_wavenumber_cm⁻¹": 923, "quartiles_cm⁻¹": [740, 1010, 1140]}, {"axis": "-0.57 0.74 0.37", "force_constant_eV/Å²": 14.6, "own_wavenumber_cm⁻¹": 600, "quartiles_cm⁻¹": [500, 600, 660]}]}, {"atom": "O#1", "neighbours_Å": {"Si#6": 1.639, "Si#7": 1.65}, "angle_between_them_°": 126, "principal_axes": [{"axis": "-0.01 -0.55 0.84", "force_constant_eV/Å²": 45.6, "own_wavenumber_cm⁻¹": 880, "quartiles_cm⁻¹": [890, 970, 980]}, {"axis": "-0.37 0.78 0.51", "force_constant_eV/Å²": 17.7, "own_wavenumber_cm⁻¹": 549, "quartiles_cm⁻¹": [350, 490, 700]}, {"axis": "0.93 0.30 0.21", "force_constant_eV/Å²": 6.89, "own_wavenumber_cm⁻¹": 342, "quartiles_cm⁻¹": [200, 330, 410]}]}], "bonds_by_method_Å": {"B#2–O#3": {"r²SCAN": 1.384, "HSE06": 1.38, "PBEsol": 1.387, "RPBE": 1.395}, "mean from O#1 to Si#6 and Si#7": {"r²SCAN": 1.644, "HSE06": 1.642, "PBEsol": 1.654, "RPBE": 1.658}}, "host_crystal": {"primitive_cell_Å": ["0.0000 0.0000 4.8559", "4.4423 2.7505 0.0000", "-4.4423 2.7505 0.0000"], "supercell_matrices": {"80 sites": [[0, 2, 0], [1, -1, -2], [-2, 1, 0]]}}, "run_times": ["r²SCAN relaxation, force constants and local modes, in VASP, in the small cell (80 atoms): 5,148 s on 16 vCPUs (AMD EPYC).", "HSE06 relaxation and displacements, in VASP, in the small cell (80 atoms): 1,553 s on 32 vCPUs (Intel Xeon).", "PBEsol relaxation and displacements, in VASP, in the small cell (80 atoms): 394 s on 16 vCPUs (AMD EPYC).", "RPBE relaxation and displacements, in VASP, in the small cell (80 atoms): 429 s on 16 vCPUs (AMD EPYC).", "r²SCAN single point at another spin, in VASP, in the small cell (80 atoms): 156 s on 16 vCPUs (AMD EPYC)."]}